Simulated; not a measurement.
{"property": "segregation of a dopant, solute or vacancy to a planar fault", "host": "BP", "host_structure": "zinc-blende", "fault": "coherent twin boundary on (1 1 1)", "guest": "Mg on a site of B, at a charge of −1", "series": ["Guests on sites of B at the coherent twin boundary on (1 1 1) in zinc-blende BP"], "definition": "A segregation energy is that of the cell with the guest at a site, less that with it at the reference, 8.8 Å from the fault's middle. A negative one means that the fault binds the guest. The twin is a rotated one, which keeps the crystal's polarity. The cell has a uniform background of opposite charge, and no free carriers. The record is for this charge alone, which needn't be the stable one. The fault is polar: in r²SCAN an electron's potential energy steps by −0.045 eV across it, as the height rises towards the cation face. So a negative guest lies 0.045 eV higher anywhere below the fault, until free carriers screen the step. Its energies are shifted to count from the crystal on the other side, with the repeated cell's own field taken out. Every method takes r²SCAN's step, so they agree more than they otherwise would. ", "method": "r²SCAN in VASP 6.6.1, with plane waves and PAW, in a fixed periodic cell of 336 sites, in which the faults lie 18 Å apart and the guest 11.1 Å from its images. The learned potential PET-MAD, which knows no charge, relaxed 24 starts, with the guest or its neighbours pushed off each site. r²SCAN relaxed every atom, from each ideal site, shaken and without symmetry. It took the PAW files P, B and Mg, and our own optimiser moved the atoms. Any Bader charges are critic2's, on VASP's grid, and any moments are within the PAW spheres. The plane waves had a cutoff of 400 eV, with Gaussian smearing of 0.01 eV, and energies are taken to zero width. The k-mesh was 2×2×1, shifted off Γ. Each final structure was run with and without spin, unless it had closed shells and a gap of over 0.4 eV, and the lower state kept. HSE06 and PBEsol repeated the main sites as single points on r²SCAN's structures, at 400 and 400 eV. The structures were scaled by 0.998 for PBEsol, which brings the pure host to that functional's own volume. HSE06 began from r²SCAN's spin, at the one k-point (¼, ¼, ¼) and with a coarser grid for the orbitals, and its energies add r²SCAN's change from those to its own mesh and grid. There is no spin–orbit coupling, and no vibration or temperature. Neighbours are listed out to 2.39 Å, or to 1.22 times the nearest one's distance if that is more. The clean fault's and the perfect crystal's values are from smaller cells, with their own meshes and cutoffs. VASP's warning BRMIX is harmless where it comes from starting a charged cell with neutral atoms' densities.", "known_errors": "No segregation energy has been checked against a measurement. Wider or longer cells moved ten guests' energies by 0.003 eV (3%) on average, and at most by 0.019. A search with about three times the starts, and harder shakes, changed one of 32 cases drawn at random by over 0.01 eV: an interstitial H, by 0.08. None of those guests had a lone pair. Any checks and tests that are quoted were made in another program, our DFT code, on like cells. On 33 cases in semiconductors, the two programs' segregation energies differed on average by 0.005 eV (2%) in r²SCAN and 0.004 (2%) in HSE06, and at most by 0.04 of 1.5 eV.", "segregation_energy_on_the_site_nearest_the_fault's_middle_eV": {"r2SCAN": -0.092, "HSE06": -0.09, "PBEsol": -0.086}, "agreement": "The methods agree on the sign. They span 0.006, or 7% of their mean size.", "lowest_site_near_the_fault": {"height_ang": 1.65, "segregation_energy_eV": {"r2SCAN": -0.202, "HSE06": -0.191, "PBEsol": -0.193}}, "sites": [{"height_ang": -0.99, "segregation_energy_eV": {"r2SCAN": -0.092, "HSE06": -0.09, "PBEsol": -0.086}, "r2SCAN": {"without_the_guest": {"stacking": "hexagonal", "neighbours_ang": "3 P at 1.963, 1 P at 1.986"}, "neighbours_ang": "3 P at 2.271, 1 P at 2.280", "move_off_the_site_ang": 0.03, "bader_charge_e": 1.5, "gap_on_a_mesh_that_misses_the_band_edges_eV": 0.98}}, {"height_ang": 1.65, "segregation_energy_eV": {"r2SCAN": -0.202, "HSE06": -0.191, "PBEsol": -0.193}, "r2SCAN": {"without_the_guest": {"stacking": "cubic", "neighbours_ang": "4 P at 1.963"}, "neighbours_ang": "4 P at 2.280", "move_off_the_site_ang": 0.02, "gap_on_a_mesh_that_misses_the_band_edges_eV": 0.98}}, {"height_ang": -3.61, "segregation_energy_eV": {"r2SCAN": 0.121}, "r2SCAN": {"without_the_guest": {"stacking": "cubic", "neighbours_ang": "4 P at 1.962"}, "neighbours_ang": "4 P at 2.264", "move_off_the_site_ang": 0.05, "bader_charge_e": 1.5, "gap_on_a_mesh_that_misses_the_band_edges_eV": 0.99}}, {"height_ang": 4.26, "segregation_energy_eV": {"r2SCAN": 0.023}, "r2SCAN": {"without_the_guest": {"stacking": "cubic", "neighbours_ang": "4 P at 1.962"}, "neighbours_ang": "4 P at 2.268", "move_off_the_site_ang": 0.03, "bader_charge_e": 1.5, "gap_on_a_mesh_that_misses_the_band_edges_eV": 0.99}}, {"height_ang": 6.88, "segregation_energy_eV": {"r2SCAN": 0.002}, "r2SCAN": {"without_the_guest": {"stacking": "cubic", "neighbours_ang": "4 P at 1.962"}, "neighbours_ang": "4 P at 2.269", "move_off_the_site_ang": 0.02, "gap_on_a_mesh_that_misses_the_band_edges_eV": 0.98}}, {"height_ang": -8.84, "role": "the reference", "stands_at_eV": 0.045, "r2SCAN": {"without_the_guest": {"stacking": "cubic", "neighbours_ang": "4 P at 1.962"}, "neighbours_ang": "4 P at 2.269", "move_off_the_site_ang": 0.02, "bader_charge_e": 1.5, "gap_on_a_mesh_that_misses_the_band_edges_eV": 0.98}}], "clean_fault_r2SCAN": {"energy_mJ_per_m2": 18.8, "expansion_along_the_normal_ang": 0.023, "volume_for_each_site_ang3": 11.65}, "perfect_crystal_r2SCAN": {"space_group": "F-43m (216)", "unstrained_cell_to_which_the_indices_refer": {"a_ang": 4.532, "b_ang": 4.532, "c_ang": 4.532, "alpha": 90.0, "beta": 90.0, "gamma": 90.0}, "bulk_modulus_at_fixed_shape_and_sites_GPa": 170, "unstrained_gap_on_its_own_denser_mesh_eV": 1.44}, "structures_r2SCAN": {"about": "The atoms are those nearest the guest, in Å from it, with z along the fault's normal.", "cell_ang": [[9.614, -5.551, 0.0], [0.0, 11.101, 0.0], [0.0, 0.0, 36.678]], "at_a_height_of_-0.99_ang": ["Mg 0.000 0.000 0.000", "P 1.842 1.064 -0.794", "P 0.000 -2.127 -0.794", "P -1.842 1.063 -0.795", "P 0.002 -0.001 2.280", "B -3.275 0.014 -0.041", "B -1.649 2.829 -0.041", "B 1.650 2.830 -0.041", "B 3.276 0.014 -0.041", "B -1.626 -2.844 -0.041", "B 1.626 -2.843 -0.041", "B -1.634 0.943 2.688", "B 1.637 0.943 2.688", "B 0.001 -1.889 2.688", "B 1.646 0.951 -2.714", "B 0.000 -1.900 -2.714", "B -1.646 0.951 -2.714"], "at_the_reference": ["Mg 0.000 0.000 0.000", "P 1.844 1.065 -0.784", "P 0.000 -2.130 -0.784", "P -1.844 1.065 -0.784", "P 0.000 0.000 2.270", "B -1.635 -0.944 2.672", "B 1.636 -0.944 2.672", "B 0.000 1.889 2.672", "B 1.645 2.830 -0.029", "B 3.274 0.010 -0.029", "B -1.628 -2.840 -0.029", "B 1.628 -2.840 -0.029", "B -3.273 0.009 -0.029", "B -1.645 2.830 -0.029", "B 1.646 0.950 -2.704", "B 0.000 -1.901 -2.703", "B -1.646 0.950 -2.704"]}, "run_times": ["r²SCAN relaxation of the perfect crystal, in VASP (2 atoms): 55 s on 16 vCPUs (Intel Xeon).", "r²SCAN relaxation of a fault, with single points of it and of the perfect crystal, in VASP, 2 runs (28 to 52 atoms): 239 to 686 s each on 32 vCPUs (AMD EPYC, Intel Xeon).", "a search of a guest's sites and forms on the learned potential PET-MAD (336 atoms): 177 s on 16 vCPUs (Intel Xeon).", "r²SCAN runs of the wide cell without a guest, in VASP, 2 runs (336 atoms): 713 to 25,003 s each on 32 vCPUs (AMD EPYC, Intel Xeon).", "r²SCAN relaxation and single point of a guest at one site, in VASP, 6 runs (336 atoms): 4,487 to 8,123 s each on 32 vCPUs (AMD EPYC, Intel Xeon).", "HSE06 single points on r²SCAN's structures, in VASP, 3 runs (336 atoms): 2,518 to 3,284 s each on 32 vCPUs (AMD EPYC).", "PBEsol search for the perfect crystal's volume, in VASP (2 atoms): 14 s on 16 vCPUs (AMD EPYC).", "PBEsol single points on r²SCAN's structures, in VASP, 3 runs (336 atoms): 547 to 1,068 s each on 32 vCPUs (AMD EPYC, Intel Xeon)."]}